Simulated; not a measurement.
{"subject": "a clean grain boundary", "material": "MoSi2 (C11b)", "boundary": "(305)[010] symmetric tilt boundary", "method": "Plane-wave PAW DFT in our DFT code, at 0 K, without vibrations or spin–orbit coupling. The cell is a periodic bicrystal of 84 atoms, with two equivalent boundaries about 13 Å apart. r²SCAN relaxed its atoms (to 0.01 eV/Å, from a shaken start in place of the program's test for saddles) and its third vector, with the other two held at r²SCAN's bulk lattice. The boundary's energy is the bicrystal's excess over the perfect crystal, on the same k-points in the plane. The work of separation is the energy to part one boundary into two faces in 2 times its repeat, so it has no plastic work and no larger reconstruction. The faces are as the cut leaves them, and may keep part of the boundary. They may also be rough, or rebuild within that repeat as they relax. r²SCAN relaxed the faces on a coarser mesh, and their energy is on one as fine as the bicrystal's. Wherever its k-points in the plane aren't the bicrystal's, the work counts from a further single point of the bicrystal on them. The values in PBEsol and RPBE are single points on r²SCAN's structures, scaled evenly to each method's own bulk volume. The bicrystal's mesh has 80 k-points, a Gaussian smearing of 0.15 eV is extrapolated to none, and the smooth cutoff's middle is 450 eV in r²SCAN, 450 eV in PBEsol and 450 eV in RPBE. The search for lower electronic states was on for these energies.", "search": "Potentials only proposed the structures. 4,241 trials, many with annealing, varied the grains' slide and the boundary's number of atoms, in repeats of up to 2 coincidence cells, at the crystal's own composition. Most ran on the learned potential NEP89, and the learned potential PET-MAD ranked the best. The first two searches, which were independent, did not end on the same energy. r²SCAN relaxed 4 candidates, and this is the lowest that ended soundly, or the simplest within 0.003 J/m² plus 0.7% of it. The cut is the weaker in r²SCAN of the two weakest that the potential found in 744 trials, in the boundary's own repeat and a larger one. It tried flat and wavy cuts, and others from annealing which side each atom goes to, on a fitted count of broken bonds.", "lab_check": "Our energies of conducting compounds' boundaries have no lab check, as we found no usable measurement.", "our_tests": "These are of samples from all our crystals. Of 62 boundaries searched again, about three times as long and from other seeds, 4 fell by 3 to 5% in energy and no other by over 1%. In 30, grains 1.7 times as thick changed the energy by 1.3% on average (at most 6.5%), and the excess volume by 0.03 Å (10% of its mean). Relaxing 13 again, with no symmetry and the program's own tolerances and test for saddles, left 12 within 0.5%, while one grain of the other transformed. On six, VASP's r²SCAN was within 3% of our DFT code's in the work of separation, and in the energy within 4%, or 0.003 J/m² for a twin of 0.02.", "doubts": ["Its work of separation is an upper bound, as a larger repeat or a further search may find a weaker cut.", "Some of these results are doubtful; see the notes after them."], "geometry": {"relation": "The upper grain is the lower one turned by 180° about the boundary's normal.", "disorientation_deg": 69, "lower_grain's_directions": {"x": "[010]", "y": "[-503]"}, "r²SCAN_lattice_constants_A": [3.202, 3.202, 7.818], "in_series": ["symmetric tilt about [010], at 111° (the tilt angle, which is 0° on (001))"]}, "boundary_energy_J_m2": {"r²SCAN": 2.059, "PBEsol": 2.057, "RPBE": 1.847}, "work_of_separation_J_m2": {"r²SCAN": 3.0, "PBEsol": 3.34, "RPBE": 2.54}, "agreement": "The methods agree on the sign of the boundary's energy, and span 10% of r²SCAN's value. The methods agree on the sign of the work of separation, and span 27% of r²SCAN's value.", "r²SCAN_plain_faces": {"about": "r²SCAN relaxed the perfect crystal's slab, 14 Å thick or more and in its smallest repeat, at the flat cut on this plane that the potential found weakest. Where the grains' planes differ, it's the mean of their two slabs. They weren't rebuilt, and here lie well above the faces that the boundary's own cut leaves. The work to those faces is the work of that cleaving less the boundary's energy.", "work_of_cleaving_the_perfect_crystal_J_m2": 5.45, "work_of_separation_to_those_faces_J_m2": 3.39}, "r²SCAN_form": {"about": "A bond joins unlike atoms within 3.28 Å, so any between like atoms go uncounted. An atom is disturbed if its nearest shells, of twelve or more atoms, lie, as a root mean square, over a tenth of the shortest bond from their places in either grain. A hole's radius is the distance from its middle to the nearest nucleus. Counts are for one boundary.", "excess_volume_A3_per_A2": 0.24, "repeat_in_coincidence_cells": 1, "repeat's_area_A2": 45.5, "the_boundary's_plane_is": "no mirror or glide plane", "disturbed_atoms_per_nm2": 41.8, "net_bonds_missing_per_nm2": 17.6, "bonds_cut_in_separation_per_nm2": 16.5, "shortest_distances_A": {"bicrystal": {"Mo–Mo": 3.02, "Mo–Si": 2.44, "Si–Si": 2.24}, "bulk": {"Mo–Mo": 3.2, "Mo–Si": 2.6, "Si–Si": 2.58}}, "roomiest_hole's_radius_A": {"bicrystal": 2.14, "bulk": 1.73}}, "r²SCAN_sites": {"about": "The 12 most disturbed of the boundary's unlike sites, and then the bulk's.", "columns": ["element", "height_over_the_boundary_A", "in_each_repeat", "bonds", "shortest_bond_A", "mean_bond_A", "voronoi_volume_A3", "bader_charge_e"], "rows": [["Si", -0.6, 1, 4, 2.44, 2.59, 15.1, -0.16], ["Si", 0.5, 1, 4, 2.51, 2.7, 13.3, -0.13], ["Mo", 1.78, 1, 7, 2.5, 2.54, 14.9, 0.19], ["Si", 0.6, 1, 3, 2.46, 2.53, 13.4, -0.08], ["Si", -1.41, 1, 4, 2.54, 2.66, 13.8, -0.17], ["Mo", -1.97, 1, 10, 2.54, 2.69, 14.6, 0.3], ["Si", -0.72, 1, 5, 2.5, 2.57, 14.3, -0.15], ["Mo", -1.26, 1, 9, 2.46, 2.54, 13.1, 0.12], ["Si", -2.81, 1, 5, 2.49, 2.6, 13.1, -0.07], ["Mo", 0.98, 1, 9, 2.44, 2.6, 13.9, 0.17], ["Si", 2.41, 1, 3, 2.5, 2.5, 12.5, 0.03], ["Mo", -0.04, 1, 7, 2.59, 2.61, 15.7, 0.29], ["Mo", "bulk", null, 10, 2.6, 2.61, 13.3, 0.16], ["Si", "bulk", null, 5, 2.6, 2.61, 13.4, -0.08]]}, "r²SCAN_other_forms": [{"repeat_in_coincidence_cells": 1, "boundary_energy_J_m2": 2.076, "excess_volume_A3_per_A2": 0.21}, {"repeat_in_coincidence_cells": 1, "boundary_energy_J_m2": 2.213, "excess_volume_A3_per_A2": 0.23}], "r²SCAN_structure": {"about": "The relaxed bicrystal, in Cartesian Å. One boundary lies at z = 12.58, and the other at about 0.", "cell": [[3.202, 0.0, 0.0], [-1.601, 14.199, 0.0], [0.0, 0.0, 25.168]], "atoms": ["Si 2.40 0.48 0.50", "Si 2.40 6.48 0.53", "Si 0.80 8.69 0.60", "Mo -0.80 12.80 0.98", "Si 0.80 10.92 1.61", "Mo 2.40 2.70 1.78", "Si 0.80 0.85 2.40", "Si -0.80 8.88 2.41", "Mo 0.80 6.98 2.63", "Si 2.40 4.94 3.01", "Si 0.80 13.05 3.01", "Mo -0.80 11.07 3.63", "Si 0.80 3.02 3.73", "Si 0.80 9.10 4.31", "Mo 2.40 1.00 4.45", "Si 2.40 7.06 4.70", "Si -0.80 13.26 5.08", "Mo 0.80 5.15 5.26", "Si 0.80 11.26 5.69", "Si 2.40 3.19 5.81", "Mo -0.80 9.29 6.27", "Si 0.80 1.19 6.47", "Si 0.80 7.31 6.81", "Mo 0.80 13.41 7.13", "Si 2.40 5.32 7.28", "Si -0.80 11.45 7.77", "Mo 0.80 3.34 7.89", "Si 0.80 9.45 8.35", "Si 2.40 1.38 8.57", "Mo -0.80 7.50 8.85", "Si -0.80 13.60 9.18", "Si 0.80 5.53 9.36", "Si 2.40 3.61 9.77", "Mo 0.80 11.62 9.85", "Si -0.80 9.58 10.46", "Mo 0.80 1.58 10.62", "Si 0.80 7.62 10.99", "Si 0.80 13.88 11.17", "Mo 2.40 5.69 11.32", "Si -0.80 11.62 11.87", "Si 2.40 3.25 11.98", "Mo 0.80 9.69 12.55", "Si -0.80 13.72 13.08", "Si -0.80 7.72 13.11", "Si 0.80 5.51 13.18", "Mo 2.40 1.40 13.57", "Si 0.80 3.28 14.20", "Mo -0.80 11.50 14.36", "Si 0.80 13.35 14.98", "Si 2.40 5.32 15.00", "Mo 0.80 7.22 15.22", "Si -0.80 9.26 15.59", "Si 0.80 1.15 15.59", "Mo 2.40 3.13 16.21", "Si 0.80 11.18 16.32", "Si 0.80 5.10 16.89", "Mo -0.80 13.20 17.03", "Si -0.80 7.13 17.29", "Si 2.40 0.94 17.66", "Mo 0.80 9.04 17.84", "Si 0.80 2.94 18.28", "Si -0.80 11.01 18.39", "Mo 2.40 4.91 18.85", "Si 0.80 13.00 19.05", "Si 0.80 6.89 19.40", "Mo 0.80 0.79 19.71", "Si -0.80 8.88 19.86", "Si 2.40 2.75 20.35", "Mo 0.80 10.86 20.47", "Si 0.80 4.75 20.93", "Si -0.80 12.82 21.15", "Mo 2.40 6.70 21.43", "Si 2.40 0.60 21.76", "Si 0.80 8.67 21.94", "Si -0.80 10.58 22.36", "Mo 0.80 2.58 22.43", "Si 2.40 4.62 23.05", "Mo 0.80 12.62 23.20", "Si 0.80 6.58 23.57", "Si 0.80 0.32 23.75", "Mo -0.80 8.51 23.91", "Si 2.40 2.58 24.45", "Si -0.80 10.95 24.57", "Mo 0.80 4.51 25.13"]}, "notes_on_the_results": {"doubts": ["Few or none of the search's random starts led straight to this form, so a lower one may well exist."]}, "run_times": ["search for the boundary's low forms, on the learned potential NEP89 (in LAMMPS) and the learned potential PET-MAD, 4 runs: 913 to 1,186 s each on 16 vCPUs (AMD EPYC, Intel Xeon).", "r²SCAN relaxation of the bulk, in our DFT code (3 atoms): 138 s on 16 vCPUs (AMD EPYC).", "r²SCAN relaxation of one form of the boundary, with single points of it and of the perfect crystal, in our DFT code, 3 runs (84 atoms): 249 to 512 s each on 16 vCPUs (AMD EPYC, Intel Xeon).", "r²SCAN relaxation of one form of the boundary, with single points of it and of the perfect crystal, in our DFT code (162 atoms): 301 s on 32 vCPUs (Intel Xeon).", "r²SCAN single points of the bicrystal and the perfect crystal, in our DFT code, 3 runs (84 atoms): 775 to 905 s each on 16 vCPUs (AMD EPYC).", "search for the weakest cut, on the learned potential PET-MAD, 2 runs (84 to 168 atoms): 60 to 188 s each on 16 vCPUs (AMD EPYC).", "r²SCAN relaxation and single point of the cleaved cell, in our DFT code, 2 runs (84 atoms): 1,186 to 1,436 s each on 16 vCPUs (AMD EPYC).", "search for the weakest cut, by annealing on broken bonds and then on the learned potential PET-MAD, 2 runs (84 to 168 atoms): 161 to 268 s each on 16 vCPUs (Intel Xeon).", "r²SCAN relaxation and single point of the cleaved cell, in our DFT code, 3 runs (48 to 168 atoms): 26 to 101 s each on one H100.", "r²SCAN single point of the bicrystal, on the k-points of its wider cleaved cell, in our DFT code (84 atoms): 41 s on one H100.", "PBEsol relaxation of the bulk, in our DFT code (3 atoms): 99 s on 16 vCPUs (AMD EPYC).", "PBEsol single points of the bicrystal and the perfect crystal, in our DFT code (84 atoms): 301 s on 16 vCPUs (AMD EPYC).", "PBEsol single point of the cleaved cell, in our DFT code (168 atoms): 28 s on one H100.", "PBEsol single point of the bicrystal, on the k-points of its wider cleaved cell, in our DFT code (84 atoms): 28 s on one H100.", "RPBE relaxation of the bulk, in our DFT code (3 atoms): 151 s on 16 vCPUs (AMD EPYC).", "RPBE single points of the bicrystal and the perfect crystal, in our DFT code (84 atoms): 315 s on 16 vCPUs (AMD EPYC).", "RPBE single point of the cleaved cell, in our DFT code (168 atoms): 26 s on one H100.", "RPBE single point of the bicrystal, on the k-points of its wider cleaved cell, in our DFT code (84 atoms): 29 s on one H100.", "search for the perfect crystal's weakest flat cut, on the learned potential PET-MAD (48 atoms): 44 s on 8 vCPUs (AMD EPYC)."]}